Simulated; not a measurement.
{"material": "Pm-3m BaSnO₃(100) on P-3m1 BaMg₂Sb₂(0001)", "family": "junctions of semiconductors and insulators", "design": {"substrate": "BaMg2Sb2", "film": "BaSnO3", "fit": 1}, "method": "One abrupt interface between two stoichiometric slabs in vacuum, at 0 K, with the film strained to the substrate. Indices are on the axes of each space group's standard setting. Each crystal was relaxed beforehand in r²SCAN+rVV10 in VASP. The learned potential PET-MAD ranked its faces and endings, and with D3 chose the arrangement, and but for magnetic metals and some other magnets set the film's thinning and inner displacements and each slab's far face, which DFT holds as they are. r²SCAN+rVV10 in our DFT code (PAW, 480 eV, dipole correction) relaxed up to 6 Å on each side of the interface, and the same atoms of each slab alone, for up to three pairs of endings. The values are those of the pair with the highest work of separation less the cost of its two cuts, which is the potential's less what the bare slabs gain in DFT. Band edges are those of the unstrained bulk crystals in HSE06, plus any spin–orbit shift from r²SCAN in VASP, lined up by the atoms' potentials in each slab's middle, and followed to the interface along any field there.", "check_against_measurements": {"summary": "The valence offsets were compared with published measurements on 103 pairs, whatever face was measured, and the conduction offsets on 40, many of them derived from measured gaps. They were 0.91 and 0.93 eV off (root mean square). Half of the valence offsets were within 0.38 eV, but 19 missed by over 1 eV, and the worst by 3.9 eV. Sorted afterwards, those with a face that is said to be made neutral by a partly filled plane, or with a warning of a field, did no better than predicting no change, and those with a gap of over 6 eV were about 1.2 eV off. The work and the dipole are unchecked. About a fifth of the library was added after this comparison: most of its magnets, ordered alloys and semimetals, every crystal of over 24 atoms, and those with Pr, Nd or a noble gas.", "properties": {"valence offset": {"bar": "missed, with a mean error in a change of 0.92 eV, against a bar of 0.35 and 1.76 for predicting no change", "least_change_taken_as_resolved": "0.95 eV"}, "conduction offset": {"bar": "missed, with a mean error in a change of 0.70 eV, against a bar of 0.35 and 1.42 for predicting no change", "least_change_taken_as_resolved": "0.95 eV"}}}, "warnings": ["Nothing tests how far the two crystals would react in time, or whether this interface could be grown. Other faces, endings or oxygen contents can give very different values."], "caution": "Some of these results are doubtful; see the notes after them.", "substrate": {"formula": "BaMg2Sb2", "space_group": "P-3m1", "lattice_lengths_A": [4.776, 4.776, 8.149], "face": "(0001)", "cells_in_the_ending": 1, "outer_planes_before_relaxing": "Mg, Sb at 0.9 Å", "on_the_relaxed_bare_face": "each element's outermost atom lies at a depth of 0.0 Å for Mg, 0.5 Å for Sb and 2.8 Å for Ba", "hse06_gap_eV": 1.17, "r2scan_rvv10_gap_without_spin_orbit_coupling_eV": 1.16, "spin_orbit_coupling_included": true, "bare_ionisation_energy_eV": 4.18, "bare_electron_affinity_eV": 3.01}, "film": {"formula": "BaSnO3", "space_group": "Pm-3m", "lattice_lengths_A": [4.123, 4.123, 4.123], "face": "(100)", "cells_in_the_ending": 1, "outer_planes_before_relaxing": "SnO₂, BaO at 2.1 Å", "on_the_relaxed_bare_face": "each element's outermost atom lies at a depth of 0.0 Å for O, 0.1 Å for Sn and 2.1 Å for Ba", "note": "The lattice lengths are the unstrained crystal's, and the bare levels the strained film's.", "hse06_gap_eV": 2.58, "r2scan_rvv10_gap_without_spin_orbit_coupling_eV": 1.63, "spin_orbit_coupling_included": true, "bare_ionisation_energy_eV": 6.92, "bare_electron_affinity_eV": 4.34}, "fit": "6 cells of BaSnO₃(100) on 5 of BaMg₂Sb₂(0001), with [001] along [1-100], in 98.8 Å² and 225 atoms; the film is strained by +0.3% and −3.5% in the plane and +1.2% along its normal", "values": {"valence_offset_eV": -2.91, "conduction_offset_eV": -1.49, "work_of_separation_J_per_m2": 1.91, "shortest_distance_across_A": 2.0, "interface_dipole_eV": -0.16, "alignment": "a broken gap (type III), with the lower conduction edge in BaSnO₃ and the higher valence edge in BaMg₂Sb₂"}, "standard_errors": {"valence_offset_eV": 0.2, "conduction_offset_eV": 0.2, "interface_dipole_eV": 0.2}, "definitions": {"valence_offset_eV": "The film's valence edge less the substrate's.", "conduction_offset_eV": "The film's conduction edge less the substrate's.", "work_of_separation_J_per_m2": "The energy to part the interface into two relaxed slabs, with the film still strained.", "shortest_distance_across_A": "The shortest distance between an atom of the substrate and one of the film.", "interface_dipole_eV": "How far joining raises the film's levels against the substrate's, from where a common vacuum level puts them.", "standard_errors": "Rough allowances for tied endings, a field in a slab, charge in r²SCAN's bands or a semimetal's gap on the k-mesh. They aren't statistical, and leave out the method's own error."}, "search": ["the learned potential PET-MAD, with D3's dispersion, relaxed 32 placings of 2 pairs of endings, and has a work of separation of 2.00 J/m² for this one", "BaMg₂Sb₂ ends, before relaxing and in one cell of its face, in Mg, Sb at 0.9 Å", "BaSnO₃ ends, before relaxing and in one cell of its face, in SnO₂, BaO at 2.1 Å"], "other_endings": ["in the same DFT with BaSnO₃ ending in BaO, SnO₂ at 2.1 Å, which ranks 0.94 J/m² behind: valence offset −3.24 eV, conduction offset −1.82 eV, dipole −2.60 eV and work of separation 0.96 J/m², with a bare ionisation energy of 4.82 eV for BaSnO₃ and O–Mg nearest across (its joined cell's furthest atom, of Mg, moved 0.89 Å; less sure, for a field in a slab and charge in r²SCAN's own bands)"], "bonding": "shortest distance across 2.00 Å (O–Mg, the film's atom first); contacts within 1.17 times their covalent radii and 0.7 Å of both atoms' shortest: O–Mg 13.2 per nm² at 2.00–2.40 Å, Sn–Sb 6.1 per nm² at 2.89–3.16 Å", "structure": {"cell_A": [[0.0, 8.272, 0.0], [-11.94, -4.136, 0.0], [0.0, 0.0, 56.0]], "symbols": "Mg Sb Ba Sb Mg Mg Sb Ba Sb Mg Mg Sb Ba Sb Mg Mg Sb Ba Sb Mg Mg Sb Ba Sb Mg Mg Sb Ba Sb Mg Mg Sb Ba Sb Mg Mg Sb Ba Sb Mg Mg Sb Ba Sb Mg Mg Sb Ba Sb Mg Mg Sb Ba Sb Mg Mg Sb Ba Sb Mg Mg Sb Ba Sb Mg Mg Sb Ba Sb Mg Mg Sb Ba Sb Mg Ba O Sn O O Ba O Sn O O Ba O Sn O O Ba O Sn O O Ba O Sn O O Ba O Sn O O Ba O Sn O O Ba O Sn O O Ba O Sn O O Ba O Sn O O Ba O Sn O O Ba O Sn O O Ba O Sn O O Ba O Sn O O Ba O Sn O O Ba O Sn O O Ba O Sn O O Ba O Sn O O Ba O Sn O O Ba O Sn O O Ba O Sn O O Ba O Sn O O Ba O Sn O O Ba O Sn O O Ba O Sn O O Ba O Sn O O Ba O Sn O O Ba O Sn O O Ba O Sn O O Ba O Sn O O", "substrate_atoms": 75, "positions_from_the_learned_potential_A": [[-7.17, 1.38, 6.56], [-9.55, 2.76, 7.09], [-9.55, 0.0, 9.39], [-7.16, 1.38, 11.58], [-9.55, 2.76, 12.45], [-7.16, 1.38, 14.47], [-9.55, 2.76, 15.35], [-9.55, -0.0, 17.54], [-7.16, 1.38, 19.73], [-9.55, 2.76, 20.6], [-7.16, 1.38, 22.62], [-9.55, 2.76, 23.5], [-9.52, 0.01, 25.63], [-7.07, 1.49, 27.76], [-8.95, 3.25, 29.34], [-2.39, 1.38, 6.56], [-4.78, 2.76, 7.09], [-4.77, 0.0, 9.39], [-2.39, 1.38, 11.58], [-4.78, 2.76, 12.45], [-2.39, 1.38, 14.47], [-4.78, 2.76, 15.35], [-4.78, -0.0, 17.54], [-2.39, 1.38, 19.73], [-4.78, 2.76, 20.6], [-2.39, 1.38, 22.62], [-4.78, 2.76, 23.5], [-4.77, -0.04, 25.75], [-2.41, 1.32, 27.74], [-4.71, 2.86, 29.32], [-4.78, 5.52, 6.56], [-7.17, -1.38, 7.09], [-7.16, 4.14, 9.39], [-4.78, 5.51, 11.58], [-7.16, -1.38, 12.45], [-4.78, 5.51, 14.47], [-7.16, -1.38, 15.35], [-7.16, 4.14, 17.54], [-4.78, 5.51, 19.73], [-7.16, -1.38, 20.6], [-4.78, 5.51, 22.62], [-7.16, -1.38, 23.5], [-7.18, 4.19, 25.79], [-4.84, 5.53, 28.17], [-7.55, -1.11, 28.64], [-9.56, -2.76, 6.56], [-0.0, 2.76, 7.09], [-11.94, -4.13, 9.39], [-9.55, -2.76, 11.58], [0.0, 2.76, 12.45], [-9.55, -2.76, 14.47], [0.0, 2.76, 15.35], [0.0, 0.0, 17.54], [-9.55, -2.76, 19.73], [0.0, 2.76, 20.6], [-9.55, -2.76, 22.62], [0.0, 2.76, 23.5], [-0.01, 8.24, 25.65], [-9.76, -2.68, 27.78], [-0.98, 3.25, 29.38], [-0.0, 5.52, 6.56], [-2.39, 6.89, 7.09], [-2.39, 4.14, 9.39], [0.0, 5.51, 11.58], [-2.39, 6.89, 12.45], [0.0, 5.51, 14.47], [-2.39, 6.89, 15.35], [-2.39, 4.14, 17.54], [0.0, 5.51, 19.73], [-2.39, 6.89, 20.6], [0.0, 5.51, 22.62], [-2.39, 6.89, 23.5], [-2.41, 4.18, 25.86], [-11.67, 1.36, 27.82], [-0.66, 7.75, 29.32], [-4.68, -0.83, 49.35], [-6.68, 1.23, 49.44], [-6.67, 1.23, 47.39], [-4.68, 1.23, 47.35], [-6.67, -0.83, 47.38], [-4.69, -0.83, 45.27], [-6.67, 1.24, 45.29], [-6.67, 1.24, 43.21], [-4.68, 1.24, 43.21], [-6.67, -0.83, 43.21], [-4.68, -0.83, 41.12], [-6.67, 1.24, 41.12], [-6.67, 1.24, 39.04], [-4.68, 1.24, 39.04], [-6.67, -0.83, 39.04], [-4.68, -0.83, 36.95], [-6.67, 1.24, 36.95], [-6.68, 1.23, 34.89], [-4.68, 1.28, 34.82], [-6.63, -0.83, 34.86], [-4.71, -0.77, 32.89], [-6.72, 1.18, 32.7], [-6.77, 1.18, 30.64], [-4.73, 1.08, 30.6], [-7.1, -0.91, 30.56], [-4.68, 3.3, 49.35], [-6.68, 5.37, 49.44], [-6.67, 5.37, 47.39], [-4.68, 5.37, 47.35], [-6.67, 3.3, 47.38], [-4.69, 3.3, 45.27], [-6.67, 5.37, 45.29], [-6.67, 5.37, 43.21], [-4.68, 5.37, 43.21], [-6.67, 3.3, 43.21], [-4.68, 3.3, 41.12], [-6.67, 5.37, 41.12], [-6.67, 5.37, 39.04], [-4.68, 5.37, 39.04], [-6.67, 3.3, 39.04], [-4.68, 3.3, 36.95], [-6.67, 5.37, 36.95], [-6.68, 5.37, 34.88], [-4.68, 5.34, 34.8], [-6.7, 3.29, 34.84], [-4.67, 3.29, 32.85], [-6.84, 5.37, 32.79], [-6.56, 5.3, 30.73], [-4.68, 5.53, 31.34], [-6.26, 3.25, 30.62], [-8.66, -0.83, 49.35], [-10.66, 1.23, 49.44], [-10.65, 1.23, 47.39], [-8.66, 1.23, 47.35], [-10.65, -0.83, 47.38], [-8.67, -0.83, 45.27], [-10.65, 1.24, 45.29], [-10.65, 1.24, 43.21], [-8.66, 1.24, 43.21], [-10.65, -0.83, 43.21], [-8.66, -0.83, 41.12], [-10.65, 1.24, 41.12], [-10.65, 1.24, 39.04], [-8.66, 1.24, 39.04], [-10.65, -0.83, 39.04], [-8.66, -0.83, 36.95], [-10.65, 1.24, 36.95], [-10.66, 1.24, 34.88], [-8.67, 1.18, 34.82], [-10.69, -0.83, 34.81], [-8.67, -0.84, 32.87], [-10.73, 1.32, 32.7], [-10.75, 1.18, 30.61], [-8.77, 1.7, 30.64], [-10.45, -0.8, 30.87], [-8.66, 3.3, 49.35], [-10.66, -2.9, 49.44], [-10.65, -2.9, 47.39], [-8.66, -2.9, 47.35], [-10.65, 3.3, 47.38], [-8.67, 3.3, 45.27], [-10.65, -2.9, 45.29], [-10.65, -2.9, 43.21], [-8.66, -2.9, 43.21], [-10.65, 3.3, 43.21], [-8.66, 3.3, 41.12], [-10.65, -2.9, 41.12], [-10.65, -2.9, 39.04], [-8.66, -2.9, 39.04], [-10.65, 3.3, 39.04], [-8.66, 3.3, 36.95], [-10.65, -2.9, 36.95], [-10.65, -2.9, 34.88], [-8.67, -2.85, 34.9], [-10.61, 3.31, 34.86], [-8.67, 3.29, 32.88], [-10.61, -2.96, 32.7], [-10.5, -2.8, 30.63], [-8.53, 4.79, 30.63], [-10.92, 3.37, 30.42], [-0.7, 3.3, 49.35], [-2.7, 5.37, 49.44], [-2.69, 5.37, 47.39], [-0.7, 5.37, 47.35], [-2.69, 3.3, 47.38], [-0.71, 3.3, 45.27], [-2.69, 5.37, 45.29], [-2.69, 5.37, 43.21], [-0.7, 5.37, 43.21], [-2.69, 3.3, 43.21], [-0.7, 3.3, 41.12], [-2.69, 5.37, 41.12], [-2.69, 5.37, 39.04], [-0.7, 5.37, 39.04], [-2.69, 3.3, 39.04], [-0.7, 3.3, 36.95], [-2.69, 5.37, 36.95], [-2.69, 5.37, 34.87], [-0.7, 5.41, 34.9], [-2.66, 3.29, 34.84], [-0.69, 3.29, 32.86], [-2.54, 5.35, 32.78], [-2.82, 5.41, 30.67], [-0.86, 4.84, 30.65], [-2.98, 3.29, 30.39], [-0.7, 7.44, 49.35], [-2.7, 1.23, 49.44], [-2.69, 1.23, 47.39], [-0.7, 1.23, 47.35], [-2.69, -0.83, 47.38], [-0.71, 7.44, 45.27], [-2.69, 1.24, 45.29], [-2.69, 1.24, 43.21], [-0.7, 1.24, 43.21], [-2.69, -0.83, 43.21], [-0.7, 7.44, 41.12], [-2.69, 1.24, 41.12], [-2.69, 1.24, 39.04], [-0.7, 1.24, 39.04], [-2.69, -0.83, 39.04], [-0.7, 7.44, 36.95], [-2.69, 1.24, 36.95], [-2.69, 1.24, 34.89], [-0.7, 1.19, 34.8], [-2.72, -0.82, 34.83], [-0.67, 7.43, 32.88], [-2.67, 1.23, 32.66], [-2.73, 1.13, 30.62], [-0.64, 1.51, 30.46], [-2.2, 7.39, 30.6]], "relaxed_positions_A": [[-7.17, 1.38, 6.56], [-9.55, 2.76, 7.09], [-9.55, 0.0, 9.39], [-7.16, 1.38, 11.58], [-9.55, 2.76, 12.45], [-7.16, 1.38, 14.47], [-9.55, 2.76, 15.35], [-9.55, 0.0, 17.54], [-7.16, 1.38, 19.73], [-9.55, 2.76, 20.6], [-7.16, 1.38, 22.62], [-9.55, 2.76, 23.5], [-9.53, 0.02, 25.62], [-7.06, 1.49, 27.76], [-8.97, 3.24, 29.33], [-2.39, 1.38, 6.56], [-4.78, 2.76, 7.09], [-4.77, 0.0, 9.39], [-2.39, 1.38, 11.58], [-4.78, 2.76, 12.45], [-2.39, 1.38, 14.47], [-4.78, 2.76, 15.35], [-4.78, 0.0, 17.54], [-2.39, 1.38, 19.73], [-4.78, 2.76, 20.6], [-2.39, 1.38, 22.62], [-4.78, 2.76, 23.5], [-4.77, -0.03, 25.68], [-2.42, 1.3, 27.72], [-4.72, 2.85, 29.27], [-4.78, 5.52, 6.56], [-7.17, -1.38, 7.09], [-7.16, 4.14, 9.39], [-4.78, 5.51, 11.58], [-7.16, -1.38, 12.45], [-4.78, 5.51, 14.47], [-7.16, -1.38, 15.35], [-7.16, 4.14, 17.54], [-4.78, 5.51, 19.73], [-7.16, -1.38, 20.6], [-4.78, 5.51, 22.62], [-7.16, -1.38, 23.5], [-7.17, 4.18, 25.74], [-4.84, 5.56, 28.18], [-7.49, -1.12, 28.62], [-9.56, -2.76, 6.56], [-0.0, 2.76, 7.09], [-11.94, -4.13, 9.39], [-9.55, -2.76, 11.58], [0.0, 2.76, 12.45], [-9.55, -2.76, 14.47], [0.0, 2.76, 15.35], [0.0, 0.0, 17.54], [-9.55, -2.76, 19.73], [0.0, 2.76, 20.6], [-9.55, -2.76, 22.62], [0.0, 2.76, 23.5], [-0.0, 8.25, 25.61], [-9.73, -2.67, 27.76], [-1.04, 3.26, 29.35], [-0.0, 5.52, 6.56], [-2.39, 6.89, 7.09], [-2.39, 4.14, 9.39], [0.0, 5.51, 11.58], [-2.39, 6.89, 12.45], [0.0, 5.51, 14.47], [-2.39, 6.89, 15.35], [-2.39, 4.14, 17.54], [0.0, 5.51, 19.73], [-2.39, 6.89, 20.6], [0.0, 5.51, 22.62], [-2.39, 6.89, 23.5], [-2.39, 4.16, 25.79], [-11.72, 1.35, 27.8], [-0.67, 7.75, 29.29], [-4.69, -0.84, 49.33], [-6.68, 1.23, 49.43], [-6.68, 1.23, 47.37], [-4.69, 1.23, 47.34], [-6.68, -0.84, 47.37], [-4.69, -0.84, 45.26], [-6.68, 1.23, 45.28], [-6.68, 1.23, 43.2], [-4.69, 1.23, 43.2], [-6.68, -0.84, 43.2], [-4.69, -0.84, 41.11], [-6.68, 1.23, 41.11], [-6.68, 1.23, 39.03], [-4.69, 1.23, 39.03], [-6.68, -0.84, 39.03], [-4.69, -0.84, 36.94], [-6.68, 1.23, 36.94], [-6.69, 1.23, 34.86], [-4.69, 1.29, 34.85], [-6.62, -0.83, 34.88], [-4.71, -0.76, 32.87], [-6.73, 1.18, 32.73], [-6.78, 1.18, 30.62], [-4.74, 1.06, 30.67], [-7.11, -0.92, 30.57], [-4.69, 3.3, 49.33], [-6.68, 5.37, 49.43], [-6.68, 5.37, 47.37], [-4.69, 5.37, 47.34], [-6.68, 3.3, 47.37], [-4.69, 3.3, 45.26], [-6.68, 5.37, 45.28], [-6.68, 5.37, 43.2], [-4.69, 5.37, 43.2], [-6.68, 3.3, 43.2], [-4.69, 3.3, 41.11], [-6.68, 5.37, 41.11], [-6.68, 5.37, 39.03], [-4.69, 5.37, 39.03], [-6.68, 3.3, 39.03], [-4.69, 3.3, 36.94], [-6.68, 5.37, 36.94], [-6.68, 5.36, 34.86], [-4.69, 5.32, 34.83], [-6.72, 3.28, 34.86], [-4.66, 3.27, 32.82], [-6.86, 5.37, 32.81], [-6.55, 5.29, 30.72], [-4.68, 5.52, 31.39], [-6.24, 3.24, 30.64], [-8.67, -0.84, 49.33], [-10.66, 1.23, 49.43], [-10.66, 1.23, 47.37], [-8.67, 1.23, 47.34], [-10.66, -0.84, 47.37], [-8.67, -0.84, 45.26], [-10.66, 1.23, 45.28], [-10.66, 1.23, 43.2], [-8.67, 1.23, 43.2], [-10.66, -0.84, 43.2], [-8.67, -0.84, 41.11], [-10.66, 1.23, 41.11], [-10.66, 1.23, 39.03], [-8.67, 1.23, 39.03], [-10.66, -0.84, 39.03], [-8.67, -0.84, 36.94], [-10.66, 1.23, 36.94], [-10.67, 1.24, 34.85], [-8.68, 1.17, 34.85], [-10.71, -0.84, 34.83], [-8.67, -0.83, 32.84], [-10.74, 1.32, 32.73], [-10.77, 1.17, 30.56], [-8.78, 1.71, 30.66], [-10.44, -0.8, 30.94], [-8.67, 3.3, 49.33], [-10.66, -2.91, 49.43], [-10.66, -2.91, 47.37], [-8.67, -2.91, 47.34], [-10.66, 3.3, 47.37], [-8.67, 3.3, 45.26], [-10.66, -2.9, 45.28], [-10.66, -2.9, 43.2], [-8.67, -2.9, 43.2], [-10.66, 3.3, 43.2], [-8.67, 3.3, 41.11], [-10.66, -2.9, 41.11], [-10.66, -2.9, 39.03], [-8.67, -2.9, 39.03], [-10.66, 3.3, 39.03], [-8.67, 3.3, 36.94], [-10.66, -2.9, 36.94], [-10.65, -2.91, 34.85], [-8.67, -2.84, 34.94], [-10.6, 3.3, 34.88], [-8.68, 3.28, 32.85], [-10.6, -2.96, 32.73], [-10.5, -2.78, 30.59], [-8.54, 4.77, 30.65], [-10.95, 3.38, 30.44], [-0.71, 3.3, 49.33], [-2.7, 5.37, 49.43], [-2.7, 5.37, 47.37], [-0.71, 5.37, 47.34], [-2.7, 3.3, 47.37], [-0.71, 3.3, 45.26], [-2.7, 5.37, 45.28], [-2.7, 5.37, 43.2], [-0.71, 5.37, 43.2], [-2.7, 3.3, 43.2], [-0.71, 3.3, 41.11], [-2.7, 5.37, 41.11], [-2.7, 5.37, 39.03], [-0.71, 5.37, 39.03], [-2.7, 3.3, 39.03], [-0.71, 3.3, 36.94], [-2.7, 5.37, 36.94], [-2.69, 5.37, 34.84], [-0.7, 5.42, 34.94], [-2.65, 3.28, 34.87], [-0.69, 3.28, 32.82], [-2.53, 5.36, 32.79], [-2.85, 5.42, 30.63], [-0.87, 4.82, 30.68], [-3.01, 3.28, 30.41], [-0.71, 7.43, 49.33], [-2.7, 1.23, 49.43], [-2.7, 1.23, 47.37], [-0.71, 1.23, 47.34], [-2.7, -0.84, 47.37], [-0.71, 7.43, 45.26], [-2.7, 1.23, 45.28], [-2.7, 1.23, 43.2], [-0.71, 1.23, 43.2], [-2.7, -0.84, 43.2], [-0.71, 7.44, 41.11], [-2.7, 1.23, 41.11], [-2.7, 1.23, 39.03], [-0.71, 1.23, 39.03], [-2.7, -0.84, 39.03], [-0.71, 7.44, 36.94], [-2.7, 1.23, 36.94], [-2.69, 1.23, 34.86], [-0.7, 1.17, 34.83], [-2.74, -0.82, 34.85], [-0.66, 7.43, 32.84], [-2.67, 1.22, 32.7], [-2.73, 1.12, 30.6], [-0.65, 1.55, 30.49], [-2.18, 7.39, 30.63]], "largest_force_eV_per_A": 0.034}, "notes_on_the_results": {"warnings": ["In r²SCAN's narrower gaps the two crystals' bands overlap, so charge that passes between them may make the offsets too small.", "The joined cell has rearranged, moving an atom of Mg in BaMg₂Sb₂ by 2.0 Å, and another search could end elsewhere."]}, "run_times": ["structure search with the learned potential PET-MAD and D3 (225 atoms): 647 s on 16 vCPUs (AMD EPYC).", "r²SCAN+rVV10 potentials and edges of a bulk crystal in our DFT code, 2 runs (5 atoms): 6 to 8 s each on 16 vCPUs (AMD EPYC).", "HSE06 band edges of a bulk crystal in our DFT code, 2 runs (5 atoms): 6 to 8 s each on 16 vCPUs (AMD EPYC).", "r²SCAN+rVV10 relaxation of a slab in our DFT code, 5 runs (75 to 225 atoms): 78 to 941 s each on 16 vCPUs (AMD EPYC, Intel Xeon).", "r²SCAN+rVV10 single point of a slab in our DFT code, 5 runs (75 to 225 atoms): 112 to 679 s each on 16 vCPUs (AMD EPYC, Intel Xeon)."]}